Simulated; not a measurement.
{"formula": "NaBi6O4(AsO4)4", "space_group": "P-1", "property": "plasma frequency and Fermi velocity", "method": {"name": "r²SCAN", "program": "The DFT code and BoltzTraP2 26.3.1", "known_error": "In our tests on 28 metals, its plasma frequencies missed the measured ones by 13% in the median and were mostly too high, most of all in the magnets Fe and FeSn, at 1.7 and 2.6 times the measured."}, "notes": ["BoltzTraP2 interpolated the bands from 1924 irreducible k-points. The sums over the Fermi surface are at 300 K, without spin–orbit coupling. The plasma frequency is Drude's, unscreened. All electrons are taken to have one mean free path λ, which isn't calculated. Correlations that make electrons heavier are left out.", "These are the figures of the magnetic order that is given, and can change much with that order.", "The remaining notes are on the crystal's structure and ground state.", "Without a U, r²SCAN can turn an insulating oxide or halide with moments into a metal.", "r²SCAN can give a metal moments that are too large, or that the real one lacks, and can choose the wrong order."], "caution": "The crystal's structure or ground state is in some doubt; see the notes after the results.", "values": {"plasma_frequency_eV": 0.49, "rms_fermi_velocity_1e5_m_per_s": 0.69, "resistivity_times_mean_free_path_1e-16_ohm_m2": 154, "lowest_plasma_frequency_eV": 0.39, "highest_plasma_frequency_eV": 0.58, "resistivity_times_mean_free_path_along_best_axis_1e-16_ohm_m2": 113, "resistivity_times_mean_free_path_along_worst_axis_1e-16_ohm_m2": 224, "spin_polarisation_of_current_percent": -92}, "structure": {"cell": {"a": 6.965, "b": 7.744, "c": 9.499, "alpha": 106.08, "beta": 94.19, "gamma": 112.89}, "sites": [["Na", "1a", 0, 0, 0], ["Bi", "2i", 0.1914, 0.7088, 0.6725], ["Bi", "2i", 0.3468, 0.137, 0.5192], ["Bi", "2i", 0.4252, 0.784, 0.0666], ["As", "2i", 0.0484, 0.2631, 0.7662], ["As", "2i", 0.3364, 0.3873, 0.2539], ["O", "2i", 0.0638, 0.8143, 0.4186], ["O", "2i", 0.1048, 0.224, 0.2768], ["O", "2i", 0.1231, 0.8373, 0.1328], ["O", "2i", 0.1491, 0.5156, 0.8334], ["O", "2i", 0.2474, 0.1871, 0.76], ["O", "2i", 0.3459, 0.3124, 0.0717], ["O", "2i", 0.3457, 0.903, 0.8902], ["O", "2i", 0.3458, 0.6187, 0.3113], ["O", "2i", 0.4437, 0.9619, 0.6252], ["O", "2i", 0.4598, 0.6098, 0.6338]], "relaxed_in": "r²SCAN", "starting_structure": "a guess, made by putting other elements into another crystal's structure, and relaxing or resizing it with learned potentials"}, "ground_state": {"method": "r²SCAN", "program": "dft", "energy_above_hull_meV_per_atom": 12, "magnetic_order": "ferromagnetic", "kind_of_order_is_decided_in_this_method": false}, "notes_on_the_results": {"notes": ["The plasma frequency is 0.58 eV at 8° from [101], 0.46 at 21° from [011] and 0.39 at 24° from [110], with a root mean square of 0.49.", "The resistivity times λ is 113 × 10⁻¹⁶ Ω m² at 14° from [101], 161 at 20° from [011] and 224 at 24° from [11−1], with a harmonic mean of 154.", "The mean plasma frequency is 0.10 eV for the majority spin and 0.48 eV for the minority spin, which add in squares. In these sums the two spins have 0.03 and 0.25 states per eV and atom, with root-mean-square velocities of 0.45 and 0.71 × 10⁵ m/s. With one relaxation time, the current's spin polarisation is 92%, in favour of the minority spin.", "The remaining notes are on the crystal's structure and ground state.", "The magnetic order is undecided, since the lowest states are too close to rank with confidence.", "The ground state's Fermi level lies less than 0.1 eV below a gap of about 3.8 eV, with 1 hole between them for every 31 atoms. A functional without exact exchange, or a high symmetry, can spread out a carrier that the real crystal traps."]}, "run_times": {"this_property": ["r²SCAN single point with band energies, 12 runs (31 atoms, 210 k-points, spin-polarised): from 3.1 min (bands at 351 k-points) to 7.0 min (bands at 320 k-points) on 16 vCPUs (Intel Xeon), summing to 58 min.", "BoltzTraP2, band interpolation and Boltzmann transport, 4 runs (31 atoms): from 4 s (12 bands, 242 irreducible k-points) to 13 s (12 bands, 1,924 irreducible k-points) on 4 vCPUs, summing to 27 s.", "Together these used 16 vCPU-hours."]}}